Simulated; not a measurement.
{"reaction": "Co(CH2CHCH2)(CO)3 + SiHCl3 → Co(SiCl3)(CO)3 + CH3CHCH2", "what": "Silylation in the gas: the SiCl3 of SiHCl3 takes the place of CH2CHCH2 on Co, and that leaves with its H.", "abbreviations": {"CH2CHCH2": "allyl"}, "about": "One reaction of two uncharged molecules in the gas. The first is a precursor for atomic layer or chemical vapour deposition, a fragment of one or the product of its earlier exchanges, and the other a co-reactant, etchant, by-product or radical that it may meet. Such reactions run where doses overlap, and are only analogues of those on a surface. The reaction was listed by rule, so the same pair may react faster in another way, and its molecules may never have been made. Each is taken as a monomer, though some, such as BH3 and many of Al's, dimerise. Formulas show which atoms are joined, and no multiple bonds.", "method": {"program": "PySCF 2.15.1, in Gaussian basis sets with density fitting. Elements beyond Kr have scalar-relativistic core potentials, and lighter ones no relativity.", "search": "The learned potential OrbMol-v2 searched each molecule's shapes, conformers and spins. It sought the path from random guesses with the bonds half made, and by drawing the free molecules together, and followed each saddle down on both sides. Isomers of one complex are taken to interconvert freely.", "structures": "The lowest few forms of each molecule and the lowest path's saddles were relaxed in ωB97X-D3(BJ), in def2-TZVP with def2-SVP on C and H. So were that path's intermediates, and the reactants' complex and the deepest one where the potential binds them by over 34 kJ/mol, in one whole spin. That functional also gave the harmonic vibrations (by finite differences), the dipoles, the Mayer bond orders and the Hirshfeld charges, whose free atoms are spherical, spin-restricted Hartree–Fock ones.", "energies": "Single points on those structures in def2-TZVPD, with no counterpoise correction. ωB97M-V is the main method, and each molecule has the spin that is lowest in it. Open shells are unrestricted, and so is a singlet saddle, pair's complex or molecule with a partly filled d shell, where ωB97X-D3(BJ) finds that lower. Those states were tested for stability only in that functional, from which the others start. The d⁰ molecules of Cr, Ru and Os were tested too, unless a doubt says otherwise, but are taken as open shells only where all four functionals prefer that by 8 kJ/mol or more, since exact exchange favours it. Other singlet molecules are restricted and untested. r²SCAN has no exact exchange, and usually puts barriers too low. Spin–orbit coupling is left out, but for the levels of free O, OH and halogen atoms, which are from separate first-order PBE0 runs in our DFT code.", "CCSD(T)": "On restricted Hartree–Fock orbitals with a frozen core, in def2-TZVPP, plus MP2's change on going to def2-QZVPP. It isn't extrapolated to a complete basis. Transition metals' outer s and p shells, and the d shells of Ga to Br and In to I, are correlated in these valence bases with no counterpoise correction, which overbinds their saddles and complexes (by up to 26 kJ/mol, or 39%, in a few tests in MP2).", "thermal_terms": "Ideal gases at 1 bar, of rigid rotors with unscaled harmonic vibrations, each in one conformer. The entropy of modes under about 100 cm⁻¹ is damped by Grimme's formula. All the methods share these terms.", "rates": "Transition-state theory from the free reactants over each saddle, with Eckart's tunnelling. That is in series with their meeting, as hard spheres 5 Å across, and with the products' parting, by detailed balance with such a meeting (or for a single product, with its falling apart at kT/h). They're forward rates, in the limit of high pressure, with any complex in a steady state. An error of 10 kJ/mol changes one eightfold at 300 °C. The shared entropies' error can be tenfold too, and isn't in the spread."}, "known_errors": ["Against measurements on small molecules, ωB97M-V missed three of our five marks. Its reaction enthalpies are off by 7 kJ/mol on average (8%) in 27 cases with no transition metal, which passed, and by 20 (24%) in 14 with one, which missed. Its 16 rates of abstraction are off threefold on average, which passed. Its 12 other rates are off twentyfold, and their changes between like cases by 106%, which missed. The worst are its only two of transition metals: Ti(NMe2)4 with NH3 is ten million times too slow, for no known reason, and Fe(CO)4 with H2, which changes spin, 20,000 times too fast. Its 20 activation energies are off by 7 kJ/mol (42%), which missed. In that order CCSD(T), which lacks that Ti case, is off by 6%, 16%, elevenfold, eightfold and 21%. Four more cases have no calculated rate. Nearly all the rates are of silanes and germanes, and none is of Mo, W, Ru, Rh or Ir, nor of an exchange between centres, a silylation, an addition to an oxo or a transfer of O.", "In 47 random cases with a rate, most of them small, a separate search from other random starts gave one over ten times higher in 1 (2%), by 300,000 times, and over ten times lower in 2.", "DFT refines only the potential's lowest saddle for a stage, unless that fails. "], "molecules": {"Co(CH2CHCH2)(CO)3": {"spin": "singlet", "reacting_bonds": ["Co–C 1.99 Å, order 0.48; summed over that group's 3 donor atoms, 1.93"], "charges_e": ["Co -0.02"], "dipole_D": 1.75, "symmetry_number": 1}, "SiHCl3": {"spin": "singlet", "reacting_bonds": ["H–Si 1.47 Å, order 0.94"], "dipole_D": 0.83, "symmetry_number": 3}, "Co(SiCl3)(CO)3": {"spin": "singlet", "other_spins_over_it_kJ_mol": {"triplet": {"ωB97M-V": 14.6, "PW6B95-D3(BJ)": 20.1, "PBE0-D3(BJ)": 21.2, "r²SCAN-D4": 61.7}}, "reacting_bonds": ["Co–Si 2.15 Å, order 0.94"], "charges_e": ["Co -0.11"], "dipole_D": 1.16, "symmetry_number": 1}, "CH3CHCH2": {"spin": "singlet", "reacting_bonds": ["H–C 1.10 Å, order 0.96"], "dipole_D": 0.39, "symmetry_number": 1}}, "reaction_enthalpy_at_298_K_kJ_mol": {"ωB97M-V": 15.9, "PW6B95-D3(BJ)": 10.5, "PBE0-D3(BJ)": 12.8, "r²SCAN-D4": 25.5, "CCSD(T)": 35.9, "range": "25.4 kJ/mol, 126% of their mean size", "signs": "agree"}, "of_which_zero_point_kJ_mol": 0.7, "reaction_entropy_at_298_K_J_mol_K": 17.8, "ωB97M-V_reaction_free_energy_at_1_bar_kJ_mol": {"100 °C": 9.7, "200 °C": 8.6, "300 °C": 7.6, "400 °C": 6.7}, "paths": [{"whole_spin": "singlet", "tries": 176, "path": "The lowest found. A lower one may exist.", "stages": [{"saddle_between": "the reactants' complex and the products' complex, by descents on the potential, whose saddle is like this one", "imaginary_mode_cm-1": "707i", "enthalpy_over_the_free_reactants_at_298_K_kJ_mol": {"ωB97M-V": 64.5, "PW6B95-D3(BJ)": 75.8, "PBE0-D3(BJ)": 65.8, "r²SCAN-D4": 72.8, "range": "11.3 kJ/mol, 16% of their mean size", "signs": "agree"}, "of_which_zero_point_kJ_mol": -1.1, "entropy_at_298_K_J_mol_K": -172.8, "parting": ["Co–C 2.11 Å, order 0.66; summed over that group's 3 donor atoms, 0.80", "H–Si 2.50 Å, order 0.05"], "forming": ["Co–Si 2.22 Å, order 0.87", "H–C 1.63 Å, order 0.26"], "other_bonds_between_the_two": ["Co–H 1.45 Å, order 0.60"], "charge_on_the_first_reactants_atoms_e": 0.1, "structure_Å": "Co 0.00 0.00 0.00; C 0.58 0.52 1.95; H 0.24 1.52 2.28; H 0.24 -0.20 2.70; C 2.08 0.52 1.87; H 2.55 -0.47 1.80; C 2.85 1.61 1.88; H 3.94 1.54 1.81; H 2.42 2.62 1.95; C 1.42 -0.91 -0.69; O 2.30 -1.49 -1.12; C -1.42 -0.19 -1.09; O -2.34 -0.26 -1.75; C 0.48 1.68 -0.54; O 0.78 2.74 -0.83; Cl -1.10 -3.37 -0.52; Si -0.62 -1.95 0.88; H -0.80 0.54 1.09; Cl 0.83 -2.85 2.03; Cl -2.26 -1.80 2.10"}], "lowest_complexes_found": [{"what": "the products' complex", "enthalpy_over_the_free_reactants_at_298_K_kJ_mol": {"ωB97M-V": -87.9, "PW6B95-D3(BJ)": -80.3, "PBE0-D3(BJ)": -92.1, "r²SCAN-D4": -82.3, "range": "11.8 kJ/mol, 14% of their mean size", "signs": "agree"}, "entropy_at_298_K_J_mol_K": -173.0, "parting": ["Co–C 2.11 Å, order 0.57; summed over that group's 3 donor atoms, 1.14", "H–Si 4.28 Å, order 0.00"], "forming": ["Co–Si 2.24 Å, order 0.87", "H–C 1.10 Å, order 0.96"], "charge_on_the_first_reactants_atoms_e": 0.08}]}], "rates": {"°C": [100, 200, 300, 400], "log10_rate_constant_cm3_per_molecule_and_s": {"ωB97M-V": [-24.4, -22.5, -21.1, -20.2], "PW6B95-D3(BJ)": [-26.0, -23.7, -22.2, -21.1], "PBE0-D3(BJ)": [-24.6, -22.6, -21.3, -20.3], "r²SCAN-D4": [-25.6, -23.4, -21.9, -20.8], "range": [1.6, 1.2, 1.1, 0.9]}, "ωB97M-V_log10_chance_per_collision": [-14.8, -12.9, -11.6, -10.7], "ωB97M-V_limited_at_300_°C_by": "a saddle", "ωB97M-V_tunnelling_factor_at_the_highest_saddle": [1.4, 1.2, 1.2, 1.1]}, "doubts": ["Some of these results are doubtful; see the notes after them."], "notes_on_the_results": {"doubts": ["CCSD(T) is unsure for Co(CH2CHCH2)(CO)3, whose T1 diagnostic is 0.052.", "CCSD(T) is unsure for Co(SiCl3)(CO)3, whose T1 diagnostic is 0.051.", "On the potential the singlet saddle's descent towards the reactants stops in a strained form, about 39 kJ/mol over them. The way between the two wasn't sought, so the barrier may be higher.", "In the product an atom bridges the metal and a Si (Si–Cl 2.10 Å, order 1.01), which its formula doesn't show."]}, "run_times": ["search over shapes, conformers and spins, with the learned potential OrbMol-v2, 4 runs (5 to 15 atoms): 15 to 78 s each on 4 vCPUs (AMD EPYC, Intel Xeon).", "ωB97X-D3(BJ) relaxations and vibrations, and single points in four functionals, in PySCF, 2 runs (5 to 15 atoms): 83 to 2,497 s each on 8 vCPUs (AMD EPYC, Intel Xeon).", "ωB97X-D3(BJ) relaxations and vibrations, and single points in four functionals, in PySCF (11 atoms): 3,684 s on 16 vCPUs (Intel Xeon).", "ωB97X-D3(BJ) relaxations and vibrations, and single points in four functionals, in PySCF (9 atoms): 117 s on 4 vCPUs (AMD EPYC).", "search for a reaction's path, with the learned potential OrbMol-v2, 2 runs (20 atoms): 873 to 1,192 s each on 16 vCPUs (AMD EPYC).", "ωB97X-D3(BJ) saddle search and vibrations, and single points in four functionals, in PySCF (20 atoms): 2,407 s on 16 vCPUs (AMD EPYC).", "ωB97X-D3(BJ) relaxation of a complex, its vibrations, and single points in four functionals, in PySCF (20 atoms): 3,622 s on 16 vCPUs (AMD EPYC).", "CCSD(T) in a triple-zeta basis, and MP2 in that and a quadruple-zeta one, in PySCF, 2 runs (11 to 15 atoms): 4,518 to 5,724 s each on 32 vCPUs (AMD EPYC).", "CCSD(T) in a triple-zeta basis, and MP2 in that and a quadruple-zeta one, in PySCF, 2 runs (5 to 9 atoms): 78 to 143 s each on 4 vCPUs (AMD EPYC, Intel Xeon)."]}